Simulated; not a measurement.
{"formula": "Mg3MoN3", "space_group": "Cmcm", "property": "effective masses", "method": {"name": "r²SCAN without spin–orbit coupling or phonons, as the bare bands' conductivity masses, averaged over each edge's carriers at 300 K", "program": "The DFT code and BoltzTraP2 26.3.1", "known_error": "We have no test on magnets, whose masses depend strongly on the functional."}, "notes": ["A carrier's mass is the harmonic mean over directions.", "The distance to the next band is the least at one k-point, among the states within 0.1 eV of the edge.", "The moments are held in their order, which a real crystal may have lost at 300 K. Another order, even of nearly the same energy, can halve or double a heavy mass.", "Coordinates of k are in the reciprocal axes of the conventional cell.", "The remaining notes are on the crystal's structure and ground state.", "r²SCAN can choose the wrong magnetic order, or give one to a crystal that really has none."], "caution": "Some of these results are doubtful; see the notes after them.", "structure": {"cell": {"a": 8.281, "b": 9.067, "c": 4.449}, "sites": [["Mg", "4c", 0, 0.1077, 0.25], ["Mg", "8g", 0.24, 0.3799, 0.25], ["Mo", "4c", 0, 0.6603, 0.25], ["N", "4c", 0, 0.8719, 0.25], ["N", "8g", 0.2275, 0.6198, 0.25]], "relaxed_in": "r²SCAN", "starting_structure": "a guess, made by putting other elements into a known structure and scaling its cell"}, "values": {"electron_mass_mₑ": 0.11, "electron_masses_by_direction_mₑ": {"along c": 0.038, "along a": 1.4, "along b": 1.7}, "electron_density_of_states_mass_mₑ": 0.41, "effective_density_of_conduction_states_at_300_K_per_cm3": 6.7e+18, "conduction_bottom_at": "zone-boundary point k = (0, 0, 0.5)", "distance_to_the_next_conduction_band_of_its_spin_eV": 0.38, "hole_mass_mₑ": 0.27, "hole_masses_by_direction_mₑ": {"along c": 0.095, "along b": 1.9, "along a": 11}, "hole_density_of_states_mass_mₑ": 1.6, "effective_density_of_valence_states_at_300_K_per_cm3": 5.2e+19, "valence_top_at": "zone-boundary point k = (0.5, 0.5, 0.5)", "distance_to_the_next_valence_band_of_its_spin_eV": 0.43}, "ground_state": {"method": "r²SCAN", "program": "dft", "energy_above_hull_meV_per_atom": 217, "magnetic_order": "antiferromagnetic"}, "notes_on_the_results": {"notes": ["The gap of these bands, 0.11 eV, is well under HSE06's, 0.44, but HSE06 can overstate the gaps of such compounds, so either may be the nearer.", "The real crystal may be a metal, without these band edges.", "The remaining notes are on the crystal's structure and ground state.", "Calculated moments can open a gap as narrow as this crystal's in one that is really a metal, as r²SCAN's do in TaSe₂, though a real gap may also be wider."]}, "run_times": {"this_property": ["r²SCAN single point with band energies, 6 runs (14 atoms, 216 k-points, spin-polarised): from 20 s (bands at 63 k-points) to 33 s (bands at 282 k-points) on 16 vCPUs (AMD EPYC), summing to 2.8 min.", "BoltzTraP2, band interpolation and Boltzmann transport (14 atoms, 10 bands, 825 irreducible k-points): 33 s on 4 vCPUs (Intel Xeon).", "Together these used 48 vCPU-minutes."]}}